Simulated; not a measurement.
{"formula": "CaGa2Sb2", "space_group": "P6_3/mmc", "property": "Bader charges", "method": {"name": "r²SCAN+rVV10, with Bader's analysis of the density", "program": "our DFT code", "known_error": "In our tests on over 100 crystals, our DFT code's and VASP's mean charges of an element differed by 0.01 e in the median, and by about 0.3 e at most, in perchlorates, where our DFT code's match a calculation with all the electrons."}, "notes": ["A Bader charge is not an oxidation state: in a salt it's usually smaller, and in an alloy it also counts how the atoms share the space.", "Our own script averages the atoms' charges, and gives any maximum of the density on a bond between two like atoms of a non-metal or metalloid to those atoms.", "Electrons between the atoms, as in an electride, count as an atom's unless the density has a maximum there.", "The values leave out spin–orbit coupling."], "structure": {"cell": {"a": 4.265, "c": 17.459}, "sites": [["Ca", "2a", 0, 0, 0], ["Ga", "4f", "1/3", "2/3", 0.18], ["Sb", "4f", "1/3", "2/3", 0.6178]], "relaxed_in": "r²SCAN+rVV10", "starting_structure": "a guess, made by putting other elements into another crystal's structure, and relaxing or resizing it with learned potentials"}, "values": {"mean_charges_e": {"Ca": 1.41, "Ga": 0.31, "Sb": -1.02}, "mean_basin_volumes_Å3": {"Ca": 15.3, "Ga": 21.4, "Sb": 39.7}}, "ground_state": {"method": "r²SCAN+rVV10", "program": "our DFT code", "energy_above_hull_meV_per_atom": 13, "magnetic_order": "none"}, "run_times": {"this_property": ["Our DFT code, r²SCAN+rVV10 single point with Bader charges (10 atoms, 432 k-points): 28 s on 4 vCPUs (AMD EPYC)."]}}